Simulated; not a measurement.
{"material": "P-4m2 InGaSb₂(100) [zincblende (110)] on Fm-3m K₂S(111)", "family": "junctions of semiconductors and insulators", "design": {"substrate": "K2S", "film": "InGaSb2", "fit": 1}, "method": "One abrupt interface between two stoichiometric slabs in vacuum, at 0 K, with the film strained to the substrate. Indices are on the axes of each space group's standard setting. Each crystal was relaxed beforehand in r²SCAN+rVV10 in VASP. The learned potential PET-MAD ranked its faces and endings, and with D3 chose the arrangement, and but for magnetic metals and some other magnets set the film's thinning and inner displacements and each slab's far face, which DFT holds as they are. r²SCAN+rVV10 in our DFT code (PAW, 480 eV, dipole correction) relaxed up to 6 Å on each side of the interface, and the same atoms of each slab alone, for up to three pairs of endings. The values are those of the pair with the highest work of separation less the cost of its two cuts, which is the potential's less what the bare slabs gain in DFT. Band edges are those of the unstrained bulk crystals in HSE06, plus any spin–orbit shift from r²SCAN in VASP, lined up by the atoms' potentials in each slab's middle, and followed to the interface along any field there.", "check_against_measurements": {"summary": "The valence offsets were compared with published measurements on 103 pairs, whatever face was measured, and the conduction offsets on 40, many of them derived from measured gaps. They were 0.91 and 0.93 eV off (root mean square). Half of the valence offsets were within 0.38 eV, but 19 missed by over 1 eV, and the worst by 3.9 eV. Sorted afterwards, those with a face that is said to be made neutral by a partly filled plane, or with a warning of a field, did no better than predicting no change, and those with a gap of over 6 eV were about 1.2 eV off. The work and the dipole are unchecked. About a fifth of the library was added after this comparison: most of its magnets, ordered alloys and semimetals, every crystal of over 24 atoms, and those with Pr, Nd or a noble gas.", "properties": {"valence offset": {"bar": "missed, with a mean error in a change of 0.92 eV, against a bar of 0.35 and 1.76 for predicting no change", "least_change_taken_as_resolved": "0.95 eV"}, "conduction offset": {"bar": "missed, with a mean error in a change of 0.70 eV, against a bar of 0.35 and 1.42 for predicting no change", "least_change_taken_as_resolved": "0.95 eV"}}}, "known_limit": "Our DFT code often warns that a k-mesh, which is shifted off Γ, lacks the crystal's symmetry. For 107 bulk crystals with that warning, the HSE06 gaps were within 0.1 eV of VASP's. Its effect on the slabs is untested.", "warnings": ["Under this face, InGaSb₂'s ordered cell has planes with unlike shares of In and Ga, where a random alloy's are alike. So its bare levels and the values belong to this ordering and ending, and needn't be the alloy's.", "InGaSb₂ is a small ordered cell, which stands for a crystal whose mixed atoms are usually disordered. Its gap and band edges may differ from a random one's by a few tenths of an eV.", "Nothing tests how far the two crystals would react in time, or whether this interface could be grown. Other faces, endings or oxygen contents can give very different values."], "caution": "Some of these results are doubtful; see the notes after them.", "substrate": {"formula": "K2S", "space_group": "Fm-3m", "lattice_lengths_A": [7.365, 7.365, 7.365], "face": "(111)", "cells_in_the_ending": 1, "outer_planes_before_relaxing": "K, S at 1.1 Å, K at 2.1 Å", "on_the_relaxed_bare_face": "each element's outermost atom lies at a depth of 0.0 Å for K and 1.1 Å for S", "hse06_gap_eV": 3.36, "r2scan_rvv10_gap_without_spin_orbit_coupling_eV": 2.68, "spin_orbit_coupling_included": false, "bare_ionisation_energy_eV": 3.84, "bare_electron_affinity_eV": 0.48}, "film": {"formula": "InGaSb2", "space_group": "P-4m2", "lattice_lengths_A": [4.445, 4.445, 6.388], "face": "(100)", "cells_in_the_ending": 1, "outer_planes_before_relaxing": "InSb, GaSb at 2.2 Å", "on_the_relaxed_bare_face": "each element's outermost atom lies at a depth of 0.0 Å for Sb, 0.7 Å for In and 2.3 Å for Ga", "note": "The lattice lengths are the unstrained crystal's, and the bare levels the strained film's.", "hse06_gap_eV": 0.11, "r2scan_rvv10_gap_without_spin_orbit_coupling_eV": 0.06, "spin_orbit_coupling_included": true, "bare_ionisation_energy_eV": 4.5, "bare_electron_affinity_eV": 4.38}, "fit": "4 cells of InGaSb₂(100) on 5 of K₂S(111), with [010] along [1-21], in 117.5 Å² and 155 atoms; the film is strained by +1.9% and +1.5% in the plane and −1.1% along its normal", "values": {"valence_offset_eV": 0.34, "conduction_offset_eV": -2.9, "work_of_separation_J_per_m2": 0.19, "shortest_distance_across_A": 3.46, "interface_dipole_eV": 1.0, "alignment": "straddling (type I), with the lower conduction edge in InGaSb₂ and the higher valence edge in InGaSb₂"}, "standard_errors": {"work_of_separation_J_per_m2": 0.01, "valence_offset_eV": 0.21, "conduction_offset_eV": 0.21, "interface_dipole_eV": 0.2, "shortest_distance_across_A": 0.03}, "definitions": {"valence_offset_eV": "The film's valence edge less the substrate's.", "conduction_offset_eV": "The film's conduction edge less the substrate's.", "work_of_separation_J_per_m2": "The energy to part the interface into two relaxed slabs, with the film still strained.", "shortest_distance_across_A": "The shortest distance between an atom of the substrate and one of the film.", "interface_dipole_eV": "How far joining raises the film's levels against the substrate's, from where a common vacuum level puts them.", "standard_errors": "Rough allowances for tied endings, a field in a slab, charge in r²SCAN's bands or a semimetal's gap on the k-mesh. They aren't statistical, and leave out the method's own error."}, "search": ["the learned potential PET-MAD, with D3's dispersion, relaxed 32 placings of 2 pairs of endings, and has a work of separation of 0.30 J/m² for this one", "K₂S ends, before relaxing and in one cell of its face, in K, S at 1.1 Å, K at 2.1 Å", "InGaSb₂ ends, before relaxing and in one cell of its face, in InSb, GaSb at 2.2 Å", "InGaSb₂'s indices are on its ordered cell's axes, and its (100) is the (110) face of its parent zincblende"], "other_endings": ["in the same DFT with InGaSb₂ ending in GaSb, InSb at 2.2 Å, which ranks 0.02 J/m² behind: valence offset +0.19 eV, conduction offset −3.06 eV, dipole +0.98 eV and work of separation 0.18 J/m², with a bare ionisation energy of 4.63 eV for InGaSb₂ and Sb–K nearest across (its joined cell's furthest atom, of Ga, moved 0.74 Å; less sure, for charge in r²SCAN's own bands)", "another pair of endings ties with the first, in this ranking or in the potential's alone, so its values could have come first"], "bonding": "shortest distance across 3.46 Å (Sb–K, the film's atom first); contacts within 1.17 times their covalent radii and 0.7 Å of both atoms' shortest: Sb–K 3.4 per nm² at 3.46–3.96 Å, In–K 2.6 per nm² at 3.75–4.03 Å", "structure": {"cell_A": [[0.0, 9.021, 0.0], [-13.02, -4.51, 0.0], [0.0, 0.0, 56.0]], "symbols": "K S K K S K K S K K S K K S K K S K K S K K S K K S K K S K K S K K S K K S K K S K K S K K S K K S K K S K K S K K S K K S K K S K K S K K S K K S K Ga Sb In Sb Ga Sb In Sb Ga Sb In Sb Ga Sb In Sb Ga Sb In Sb Ga Sb In Sb Ga Sb In Sb Ga Sb In Sb Ga Sb In Sb Ga Sb In Sb Ga Sb In Sb Ga Sb In Sb Ga Sb In Sb Ga Sb In Sb Ga Sb In Sb Ga Sb In Sb Ga Sb In Sb Ga Sb In Sb Ga Sb In Sb Ga Sb In Sb", "substrate_atoms": 75, "positions_from_the_learned_potential_A": [[-7.81, 1.51, 6.88], [-10.41, 3.01, 7.93], [-13.01, -4.5, 9.01], [-10.42, 3.01, 11.13], [0.0, 9.02, 12.17], [-7.81, 1.5, 13.24], [0.0, 9.02, 15.36], [-7.81, 1.5, 16.43], [-10.42, 3.01, 17.49], [-7.81, 1.5, 19.62], [-10.42, 3.01, 20.68], [-13.0, 4.51, 21.79], [-10.39, 3.02, 23.93], [-10.44, -0.03, 24.91], [-7.85, 1.42, 26.0], [-2.6, 1.51, 6.88], [-5.2, 3.01, 7.93], [-7.8, 4.52, 9.01], [-5.21, 3.01, 11.13], [-7.81, 4.51, 12.17], [-2.6, 1.5, 13.24], [-7.81, 4.51, 15.36], [-2.6, 1.5, 16.43], [-5.21, 3.01, 17.49], [-2.6, 1.5, 19.62], [-5.21, 3.01, 20.68], [-7.8, 4.51, 21.76], [-5.2, 2.98, 23.92], [-5.19, -0.02, 24.95], [-2.57, 1.47, 26.17], [-5.2, 6.02, 6.88], [-7.81, -1.5, 7.93], [-10.41, 0.01, 9.01], [-7.82, -1.51, 11.13], [-10.42, -0.0, 12.17], [-5.21, 6.01, 13.24], [-10.42, -0.0, 15.36], [-5.21, 6.01, 16.43], [-7.81, -1.5, 17.49], [-5.21, 6.01, 19.62], [-7.81, -1.5, 20.68], [-10.42, -0.0, 21.79], [-7.81, -1.53, 23.91], [-7.79, 4.51, 24.86], [-5.21, 6.0, 26.06], [-10.41, -3.0, 6.88], [-13.01, -1.5, 7.93], [-2.59, 4.52, 9.01], [-0.0, 3.01, 11.13], [-2.6, 4.51, 12.17], [-10.42, -3.01, 13.24], [-2.6, 4.51, 15.36], [-10.42, -3.01, 16.43], [-13.02, -1.5, 17.49], [-10.42, -3.01, 19.62], [0.0, 3.01, 20.68], [-2.6, 4.51, 21.76], [-0.0, 2.96, 23.94], [-12.97, 4.51, 24.93], [-10.27, -2.97, 26.23], [-13.02, 1.51, 6.88], [-2.6, 7.52, 7.93], [-5.2, 0.01, 9.01], [-2.61, 7.52, 11.13], [-5.21, -0.0, 12.17], [-0.0, 6.01, 13.24], [-5.21, -0.0, 15.36], [-13.02, 1.5, 16.43], [-2.6, 7.52, 17.49], [-13.02, 1.5, 19.62], [-2.6, 7.52, 20.68], [-5.2, -0.0, 21.8], [-2.6, 7.53, 23.93], [-2.64, 4.49, 24.84], [-0.06, 5.94, 25.92], [-2.7, 7.65, 48.28], [-3.88, 0.88, 49.12], [-5.46, 0.88, 46.75], [-0.67, 7.65, 46.59], [-2.27, 7.65, 44.45], [-3.77, 0.88, 44.45], [-5.53, 0.88, 42.25], [-0.73, 7.65, 42.25], [-2.27, 7.65, 40.05], [-3.77, 0.88, 40.05], [-5.53, 0.88, 37.85], [-0.73, 7.65, 37.85], [-2.27, 7.65, 35.65], [-3.77, 0.88, 35.65], [-5.51, 0.89, 33.44], [-0.73, 7.66, 33.47], [-2.22, 7.65, 31.25], [-3.72, 0.88, 31.22], [-5.96, 0.91, 29.56], [-0.95, 7.67, 28.91], [-9.21, 3.13, 48.28], [-10.39, 5.39, 49.12], [-11.97, -3.63, 46.75], [-7.18, 3.14, 46.59], [-8.78, 3.14, 44.45], [-10.28, 5.39, 44.45], [-12.04, -3.63, 42.25], [-7.24, 3.14, 42.25], [-8.78, 3.14, 40.05], [-10.28, 5.39, 40.05], [-12.04, -3.63, 37.85], [-7.24, 3.14, 37.85], [-8.78, 3.14, 35.65], [-10.28, 5.39, 35.65], [-12.03, -3.61, 33.45], [-7.23, 3.14, 33.48], [-8.71, 3.14, 31.27], [-10.22, 5.38, 31.24], [-12.48, -3.62, 29.62], [-7.43, 3.21, 28.94], [-2.7, 3.13, 48.28], [-3.88, 5.39, 49.12], [-5.46, 5.39, 46.75], [-0.67, 3.14, 46.59], [-2.27, 3.14, 44.45], [-3.77, 5.39, 44.45], [-5.53, 5.39, 42.25], [-0.73, 3.14, 42.25], [-2.27, 3.14, 40.05], [-3.77, 5.39, 40.05], [-5.53, 5.39, 37.85], [-0.73, 3.14, 37.85], [-2.27, 3.14, 35.65], [-3.77, 5.39, 35.65], [-5.53, 5.41, 33.47], [-0.74, 3.15, 33.45], [-2.2, 3.13, 31.2], [-3.69, 5.39, 31.28], [-5.97, 5.44, 29.71], [-0.85, 3.18, 28.88], [-9.21, -1.38, 48.28], [-10.39, 0.88, 49.12], [-11.97, 0.88, 46.75], [-7.18, -1.37, 46.59], [-8.78, -1.37, 44.45], [-10.28, 0.88, 44.45], [-12.04, 0.88, 42.25], [-7.24, -1.37, 42.25], [-8.78, -1.37, 40.05], [-10.28, 0.88, 40.05], [-12.04, 0.88, 37.85], [-7.24, -1.37, 37.85], [-8.78, -1.37, 35.65], [-10.28, 0.88, 35.65], [-12.04, 0.89, 33.46], [-7.24, -1.36, 33.44], [-8.73, -1.38, 31.21], [-10.2, 0.89, 31.28], [-12.43, 0.94, 29.65], [-7.43, -1.36, 28.86]], "relaxed_positions_A": [[-7.81, 1.51, 6.88], [-10.41, 3.01, 7.93], [-13.01, -4.5, 9.01], [-10.42, 3.01, 11.13], [0.0, 9.02, 12.17], [-7.81, 1.5, 13.24], [0.0, 9.02, 15.36], [-7.81, 1.5, 16.43], [-10.42, 3.01, 17.49], [-7.81, 1.5, 19.62], [-10.42, 3.01, 20.68], [-13.01, 4.51, 21.77], [-10.41, 3.04, 23.89], [-10.45, -0.02, 24.92], [-7.9, 1.45, 25.92], [-2.6, 1.51, 6.88], [-5.2, 3.01, 7.93], [-7.8, 4.52, 9.01], [-5.21, 3.01, 11.13], [-7.81, 4.51, 12.17], [-2.6, 1.5, 13.24], [-7.81, 4.51, 15.36], [-2.6, 1.5, 16.43], [-5.21, 3.01, 17.49], [-2.6, 1.5, 19.62], [-5.21, 3.01, 20.68], [-7.81, 4.51, 21.73], [-5.21, 2.99, 23.88], [-5.21, 0.01, 25.08], [-2.59, 1.52, 26.12], [-5.2, 6.02, 6.88], [-7.81, -1.5, 7.93], [-10.41, 0.01, 9.01], [-7.82, -1.51, 11.13], [-10.42, 0.0, 12.17], [-5.21, 6.01, 13.24], [-10.42, 0.0, 15.36], [-5.21, 6.01, 16.43], [-7.81, -1.5, 17.49], [-5.21, 6.01, 19.62], [-7.81, -1.5, 20.68], [-10.43, -0.0, 21.75], [-7.82, -1.52, 23.88], [-7.79, 4.51, 24.9], [-5.18, 6.0, 26.0], [-10.41, -3.0, 6.88], [-13.01, -1.5, 7.93], [-2.59, 4.52, 9.01], [-0.0, 3.01, 11.13], [-2.6, 4.51, 12.17], [-10.42, -3.01, 13.24], [-2.6, 4.51, 15.36], [-10.42, -3.01, 16.43], [-13.02, -1.5, 17.49], [-10.42, -3.01, 19.62], [0.0, 3.01, 20.68], [-2.61, 4.51, 21.73], [-0.01, 2.96, 23.89], [-12.97, 4.53, 25.05], [-10.28, -2.96, 26.16], [-13.02, 1.51, 6.88], [-2.6, 7.52, 7.93], [-5.2, 0.01, 9.01], [-2.61, 7.52, 11.13], [-5.21, 0.0, 12.17], [0.0, 6.01, 13.24], [-5.21, 0.0, 15.36], [-13.02, 1.5, 16.43], [-2.6, 7.52, 17.49], [-13.02, 1.5, 19.62], [-2.6, 7.52, 20.68], [-5.21, 0.0, 21.78], [-2.6, 7.55, 23.91], [-2.64, 4.5, 24.87], [-0.05, 5.95, 25.86], [-2.69, 7.64, 48.25], [-3.88, 0.88, 49.09], [-5.45, 0.88, 46.72], [-0.66, 7.65, 46.56], [-2.26, 7.65, 44.42], [-3.76, 0.88, 44.42], [-5.53, 0.88, 42.22], [-0.73, 7.65, 42.22], [-2.26, 7.65, 40.02], [-3.76, 0.88, 40.02], [-5.53, 0.88, 37.82], [-0.73, 7.65, 37.82], [-2.26, 7.65, 35.62], [-3.76, 0.88, 35.62], [-5.5, 0.88, 33.39], [-0.72, 7.65, 33.44], [-2.2, 7.64, 31.2], [-3.73, 0.87, 31.16], [-5.91, 0.89, 29.38], [-0.97, 7.66, 28.84], [-9.2, 3.13, 48.25], [-10.39, 5.39, 49.09], [-11.96, -3.63, 46.72], [-7.17, 3.14, 46.56], [-8.78, 3.14, 44.42], [-10.27, 5.39, 44.42], [-12.04, -3.63, 42.22], [-7.24, 3.14, 42.22], [-8.78, 3.14, 40.02], [-10.27, 5.39, 40.02], [-12.04, -3.63, 37.82], [-7.24, 3.14, 37.82], [-8.78, 3.14, 35.62], [-10.27, 5.39, 35.62], [-12.02, -3.62, 33.41], [-7.23, 3.13, 33.45], [-8.7, 3.13, 31.21], [-10.24, 5.37, 31.18], [-12.48, -3.62, 29.5], [-7.44, 3.2, 28.87], [-2.69, 3.13, 48.25], [-3.88, 5.39, 49.09], [-5.45, 5.39, 46.72], [-0.66, 3.14, 46.56], [-2.26, 3.14, 44.42], [-3.76, 5.39, 44.42], [-5.53, 5.39, 42.22], [-0.73, 3.14, 42.22], [-2.26, 3.14, 40.02], [-3.76, 5.39, 40.02], [-5.53, 5.39, 37.82], [-0.73, 3.14, 37.82], [-2.26, 3.14, 35.62], [-3.76, 5.39, 35.62], [-5.53, 5.4, 33.43], [-0.73, 3.13, 33.42], [-2.21, 3.12, 31.17], [-3.71, 5.39, 31.24], [-5.96, 5.43, 29.62], [-0.89, 3.2, 28.85], [-9.2, -1.38, 48.25], [-10.39, 0.88, 49.09], [-11.96, 0.88, 46.72], [-7.17, -1.37, 46.56], [-8.78, -1.37, 44.42], [-10.27, 0.88, 44.42], [-12.04, 0.88, 42.22], [-7.24, -1.37, 42.22], [-8.78, -1.37, 40.02], [-10.27, 0.88, 40.02], [-12.04, 0.88, 37.82], [-7.24, -1.37, 37.82], [-8.78, -1.37, 35.62], [-10.27, 0.88, 35.62], [-12.03, 0.88, 33.42], [-7.24, -1.37, 33.42], [-8.72, -1.4, 31.16], [-10.21, 0.88, 31.23], [-12.42, 0.94, 29.56], [-7.45, -1.38, 28.8]], "largest_force_eV_per_A": 0.027}, "notes_on_the_results": {"warnings": ["r²SCAN inverts InGaSb₂'s bands, at least with spin–orbit coupling, so its shifts are those of its p and s levels at Γ, which were told apart once beforehand. Its edges are less sure for that.", "In r²SCAN's narrower gaps the two crystals' bands overlap, so charge that passes between them may make the offsets too small."]}, "run_times": ["structure search with the learned potential PET-MAD and D3 (155 atoms): 281 s on 16 vCPUs (AMD EPYC).", "r²SCAN+rVV10 potentials and edges of a bulk crystal in our DFT code, 2 runs (3 to 4 atoms): 4 to 11 s each on 16 vCPUs (AMD EPYC).", "HSE06 band edges of a bulk crystal in our DFT code, 2 runs (3 to 4 atoms): 6 to 8 s each on 16 vCPUs (AMD EPYC).", "r²SCAN+rVV10 relaxation of a slab in our DFT code, 5 runs (75 to 155 atoms): 47 to 863 s each on 16 vCPUs (AMD EPYC, Intel Xeon).", "r²SCAN+rVV10 single point of a slab in our DFT code, 5 runs (75 to 155 atoms): 101 to 606 s each on 16 vCPUs (AMD EPYC, Intel Xeon)."]}